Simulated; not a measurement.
{"step": "MoBr2* → MoBr* + Br*", "face": "Mo(110)", "method": "r²SCAN+rVV10 single points in two plane-wave PAW programs, our DFT code and VASP 6.6.1 (at 600 eV, mostly on its GW or hard potentials, with real-space projectors and from a rough start in RPBE), on a saddle and the minima on its two sides, as rev-vdW-DF2 made them from a learned potential's path. They share the slab of 64 atoms, the k-mesh and the smearing. Both values are without spin, so that they can be compared. rev-vdW-DF2 found no moment at the saddle, though r²SCAN may have a lower, magnetic state. The minima needn't be the lowest states of the reactants and products, and a star marks what is adsorbed. This tests the programs, and says nothing of the functional's own error.", "bonded": {"before": "Mo to 4 Mo; Br to 3 Mo (×2)", "top": "Mo to 4 Mo; Br to 3 Mo (×2)", "after": "Mo to 4 Mo; Br to 3 Mo (×2)"}, "top_above_the_minimum_before_it_eV": {"our DFT code": 0.241, "VASP": 0.24, "difference": "0.001 eV, 0.4% of their mean size"}, "top_above_the_minimum_after_it_eV": {"our DFT code": 0.399, "VASP": 0.398, "difference": "0.001 eV, 0.3% of their mean size"}, "run_times": ["r²SCAN+rVV10 single point on a slab in our DFT code, with a search for lower electronic states, 3 runs (67 atoms): 144 to 173 s each on 16 vCPUs (AMD EPYC)."]}